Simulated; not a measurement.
{"material": "P6₃mc CdSe(10-10) on Fm-3m PbS(111)", "family": "junctions of semiconductors and insulators", "design": {"substrate": "PbS", "film": "CdSe", "fit": 1}, "method": "One abrupt interface between two stoichiometric slabs in vacuum, at 0 K, with the film strained to the substrate. Indices are on the axes of each space group's standard setting. Each crystal was relaxed beforehand in r²SCAN+rVV10 in VASP. The learned potential PET-MAD ranked its faces and endings, and with D3 chose the arrangement, and but for magnetic metals and some other magnets set the film's thinning and inner displacements and each slab's far face, which DFT holds as they are. r²SCAN+rVV10 in our DFT code (PAW, 480 eV, dipole correction) relaxed up to 6 Å on each side of the interface, and the same atoms of each slab alone, for up to three pairs of endings. The values are those of the pair with the highest work of separation less the cost of its two cuts, which is the potential's less what the bare slabs gain in DFT. Band edges are those of the unstrained bulk crystals in HSE06, plus any spin–orbit shift, lined up by the atoms' potentials in each slab's middle, and followed to the interface along any field there. The spin–orbit shifts of PbS are HSE06's own, on that build. They're how far the whole zone's edges move, against the mean potential, when the coupling is turned on. The spin–orbit shifts of CdSe are from r²SCAN in VASP.", "check_against_measurements": {"summary": "The valence offsets were compared with published measurements on 103 pairs, whatever face was measured, and the conduction offsets on 40, many of them derived from measured gaps. They were 0.91 and 0.93 eV off (root mean square). Half of the valence offsets were within 0.38 eV, but 19 missed by over 1 eV, and the worst by 3.9 eV. Sorted afterwards, those with a face that is said to be made neutral by a partly filled plane, or with a warning of a field, did no better than predicting no change, and those with a gap of over 6 eV were about 1.2 eV off. The work and the dipole are unchecked. About a fifth of the library was added after this comparison: most of its magnets, ordered alloys and semimetals, every crystal of over 24 atoms, and those with Pr, Nd or a noble gas.", "properties": {"valence offset": {"bar": "missed, with a mean error in a change of 0.92 eV, against a bar of 0.35 and 1.76 for predicting no change", "least_change_taken_as_resolved": "0.95 eV"}, "conduction offset": {"bar": "missed, with a mean error in a change of 0.70 eV, against a bar of 0.35 and 1.42 for predicting no change", "least_change_taken_as_resolved": "0.95 eV"}}}, "known_limit": "Our DFT code often warns that a k-mesh, which is shifted off Γ, lacks the crystal's symmetry. For 107 bulk crystals with that warning, the HSE06 gaps were within 0.1 eV of VASP's. Its effect on the slabs is untested.", "warnings": ["Nothing tests how far the two crystals would react in time, or whether this interface could be grown. Other faces, endings or oxygen contents can give very different values."], "caution": "Some of these results are doubtful; see the notes after them.", "substrate": {"formula": "PbS", "space_group": "Fm-3m", "lattice_lengths_A": [5.944, 5.944, 5.944], "face": "(111)", "cells_in_the_ending": 2, "outer_planes_before_relaxing": "Pb, S₂ at 1.7 Å", "on_the_relaxed_bare_face": "each element's outermost atom lies at a depth of 0.0 Å for Pb and 1.3 Å for S", "hse06_gap_eV": 0.3, "r2scan_rvv10_gap_without_spin_orbit_coupling_eV": 0.59, "spin_orbit_coupling_included": true, "bare_ionisation_energy_eV": 4.01, "bare_electron_affinity_eV": 3.71}, "film": {"formula": "CdSe", "space_group": "P6_3mc", "lattice_lengths_A": [4.328, 4.328, 7.049], "face": "(10-10)", "cells_in_the_ending": 1, "outer_planes_before_relaxing": "CdSe, CdSe at 1.2 Å", "on_the_relaxed_bare_face": "each element's outermost atom lies at a depth of 0.0 Å for Se and 0.9 Å for Cd", "note": "The lattice lengths are the unstrained crystal's, and the bare levels the strained film's.", "hse06_gap_eV": 1.46, "r2scan_rvv10_gap_without_spin_orbit_coupling_eV": 1.08, "spin_orbit_coupling_included": true, "bare_ionisation_energy_eV": 6.22, "bare_electron_affinity_eV": 4.76}, "fit": "1 cell of CdSe(10-10) on 2 of PbS(111), with [1-210] along [10-1], in 30.6 Å² and 52 atoms; the film is strained by +3.3% and −2.9% in the plane and +0.1% along its normal", "values": {"valence_offset_eV": -1.15, "conduction_offset_eV": 0.0, "work_of_separation_J_per_m2": 0.52, "shortest_distance_across_A": 2.62, "interface_dipole_eV": 1.06, "alignment": "between types I and II, as the two conduction edges are nearly level"}, "standard_errors": {"valence_offset_eV": 0.2, "conduction_offset_eV": 0.2, "interface_dipole_eV": 0.2}, "definitions": {"valence_offset_eV": "The film's valence edge less the substrate's.", "conduction_offset_eV": "The film's conduction edge less the substrate's.", "work_of_separation_J_per_m2": "The energy to part the interface into two relaxed slabs, with the film still strained.", "shortest_distance_across_A": "The shortest distance between an atom of the substrate and one of the film.", "interface_dipole_eV": "How far joining raises the film's levels against the substrate's, from where a common vacuum level puts them.", "standard_errors": "Rough allowances for tied endings, a field in a slab, charge in r²SCAN's bands or a semimetal's gap on the k-mesh. They aren't statistical, and leave out the method's own error."}, "search": ["the learned potential PET-MAD, with D3's dispersion, relaxed 32 placings, and has a work of separation of 0.54 J/m² for this one", "PbS(111) is made neutral by a partly filled outer plane, and ends, before relaxing and in 2 cells of its face, in Pb, S₂ at 1.7 Å", "CdSe ends, before relaxing and in one cell of its face, in CdSe, CdSe at 1.2 Å"], "other_endings": [], "bonding": "shortest distance across 2.62 Å (Cd–S, the film's atom first); contacts within 1.17 times their covalent radii and 0.7 Å of both atoms' shortest: Cd–S 3.3 per nm² at 2.62 Å, Cd–Pb 3.3 per nm² at 3.28 Å", "structure": {"cell_A": [[4.203, 0.0, 0.0], [0.0, 7.28, 0.0], [0.0, 0.0, 60.48]], "symbols": "Pb S S Pb Pb S S Pb Pb S S Pb Pb S S Pb Pb S S Pb Pb S S Pb Pb S S Pb Cd Se Cd Se Cd Se Cd Se Cd Se Cd Se Cd Se Cd Se Cd Se Cd Se Cd Se Cd Se", "substrate_atoms": 28, "positions_from_the_learned_potential_A": [[2.11, 6.24, 7.55], [0.0, 5.03, 8.86], [2.1, 1.09, 9.07], [4.2, 0.05, 10.7], [2.11, 3.64, 10.71], [2.1, 5.99, 12.47], [0.0, 2.51, 12.38], [2.1, 1.21, 14.15], [0.0, 4.85, 14.15], [0.0, 0.0, 15.87], [2.1, 3.64, 15.87], [0.0, 2.43, 17.59], [2.1, 6.07, 17.59], [2.1, 1.21, 19.3], [0.0, 4.85, 19.3], [2.1, 3.64, 21.02], [0.0, 0.0, 21.02], [0.0, 2.43, 22.73], [2.1, 6.07, 22.73], [0.0, 4.85, 24.45], [2.1, 1.21, 24.45], [2.1, 3.66, 26.03], [0.01, 7.25, 26.28], [2.11, 6.06, 28.07], [0.0, 2.34, 27.81], [0.01, 4.99, 30.07], [2.1, 1.22, 29.32], [2.11, 3.25, 31.07], [0.03, 2.89, 52.07], [0.03, 5.27, 52.93], [2.13, 6.0, 51.55], [2.13, 1.47, 51.44], [2.13, 2.39, 48.93], [2.13, 5.06, 49.03], [0.03, 5.98, 47.72], [0.03, 1.38, 47.7], [0.03, 2.35, 45.23], [0.03, 5.02, 45.25], [2.13, 5.98, 43.97], [2.13, 1.38, 43.95], [2.13, 2.35, 41.48], [2.13, 5.02, 41.5], [0.03, 5.98, 40.22], [0.03, 1.38, 40.2], [0.03, 2.35, 37.73], [0.03, 5.02, 37.75], [2.13, 5.9, 36.4], [2.13, 1.3, 36.55], [2.13, 2.29, 34.18], [2.12, 5.05, 33.86], [0.01, 6.11, 32.47], [0.02, 1.47, 32.73]], "relaxed_positions_A": [[2.11, 6.24, 7.55], [0.0, 5.03, 8.86], [2.1, 1.09, 9.07], [4.2, 0.05, 10.7], [2.11, 3.64, 10.71], [2.1, 5.99, 12.47], [0.0, 2.51, 12.38], [2.1, 1.21, 14.15], [0.0, 4.85, 14.15], [0.0, 0.0, 15.87], [2.1, 3.64, 15.87], [0.0, 2.43, 17.59], [2.1, 6.07, 17.59], [2.1, 1.21, 19.3], [0.0, 4.85, 19.3], [2.1, 3.64, 21.02], [0.0, 0.0, 21.02], [0.0, 2.43, 22.73], [2.1, 6.07, 22.73], [0.0, 4.85, 24.45], [2.1, 1.21, 24.45], [2.1, 3.66, 26.05], [0.0, 7.26, 26.3], [2.1, 6.05, 28.02], [0.0, 2.35, 27.82], [0.01, 4.98, 30.08], [2.11, 1.2, 29.34], [2.11, 3.24, 31.05], [0.02, 2.9, 52.08], [0.02, 5.28, 52.94], [2.13, 6.01, 51.56], [2.12, 1.48, 51.45], [2.12, 2.4, 48.94], [2.12, 5.07, 49.04], [0.02, 6.0, 47.73], [0.02, 1.39, 47.71], [0.02, 2.36, 45.24], [0.02, 5.04, 45.26], [2.12, 6.0, 43.98], [2.12, 1.39, 43.96], [2.12, 2.36, 41.49], [2.12, 5.04, 41.51], [0.02, 6.0, 40.23], [0.02, 1.39, 40.21], [0.02, 2.36, 37.74], [0.02, 5.04, 37.76], [2.12, 5.91, 36.39], [2.12, 1.31, 36.58], [2.12, 2.28, 34.19], [2.12, 5.04, 33.88], [0.01, 6.09, 32.46], [0.01, 1.45, 32.76]], "largest_force_eV_per_A": 0.031}, "notes_on_the_results": {"warnings": ["PbS's bare levels, and so the dipole, are those of its partly filled plane, and may be far from a real surface's. So may the line-up, where the crystals hardly bond.", "Spin–orbit coupling may close or invert PbS's gap, so its edges may be out by a few tenths of an eV.", "In r²SCAN's narrower gaps the two crystals' bands overlap, so charge that passes between them may make the offsets too small.", "The comparison with measurements had no search of the whole zone, and took every spin–orbit shift from r²SCAN, so it doesn't test how the edges of PbS are found here."]}, "run_times": ["structure search with the learned potential PET-MAD and D3 (52 atoms): 174 s on 16 vCPUs (AMD EPYC).", "r²SCAN+rVV10 potentials and edges of a bulk crystal in our DFT code, 2 runs (2 to 4 atoms): 5 to 6 s each on 16 vCPUs (AMD EPYC).", "HSE06 band edges of a bulk crystal in our DFT code, 2 runs (2 to 4 atoms): 8 to 26 s each on 16 vCPUs (AMD EPYC, Intel Xeon).", "r²SCAN+rVV10 relaxation of a slab in our DFT code, 3 runs (24 to 52 atoms): 17 to 135 s each on 16 vCPUs (AMD EPYC, Intel Xeon).", "r²SCAN+rVV10 single point of a slab in our DFT code, 3 runs (24 to 52 atoms): 28 to 74 s each on 16 vCPUs (AMD EPYC, Intel Xeon).", "HSE06 band edges of PbS, at listed points and over the zone, in our DFT code (2 atoms): 9 s on 16 vCPUs (AMD EPYC).", "HSE06 band edges of PbS over the zone, without and with spin–orbit coupling, each started from r²SCAN, in our DFT code (2 atoms): 54 s on 16 vCPUs (Intel Xeon).", "HSE06 band edges of CdSe, at listed points and over the zone, in our DFT code (4 atoms): 12 s on 16 vCPUs (Intel Xeon)."]}